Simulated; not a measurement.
{"material": "P4/nmm AgLaOS(001) on Fm-3m RbI(100)", "family": "junctions of semiconductors and insulators", "design": {"substrate": "RbI", "film": "AgLaOS", "fit": 1}, "method": "One abrupt interface between two stoichiometric slabs in vacuum, at 0 K, with the film strained to the substrate. Indices are on the axes of each space group's standard setting. Each crystal was relaxed beforehand in r²SCAN+rVV10 in VASP. The learned potential PET-MAD ranked its faces and endings, and with D3 chose the arrangement, and but for magnetic metals and some other magnets set the film's thinning and inner displacements and each slab's far face, which DFT holds as they are. r²SCAN+rVV10 in our DFT code (PAW, 480 eV, dipole correction) relaxed up to 6 Å on each side of the interface, and the same atoms of each slab alone, for up to three pairs of endings. The values are those of the pair with the highest work of separation less the cost of its two cuts, which is the potential's less what the bare slabs gain in DFT. Band edges are those of the unstrained bulk crystals in HSE06, plus any spin–orbit shift from r²SCAN in VASP, lined up by the atoms' potentials in each slab's middle, and followed to the interface along any field there.", "check_against_measurements": {"summary": "The valence offsets were compared with published measurements on 103 pairs, whatever face was measured, and the conduction offsets on 40, many of them derived from measured gaps. They were 0.91 and 0.93 eV off (root mean square). Half of the valence offsets were within 0.38 eV, but 19 missed by over 1 eV, and the worst by 3.9 eV. Sorted afterwards, those with a face that is said to be made neutral by a partly filled plane, or with a warning of a field, did no better than predicting no change, and those with a gap of over 6 eV were about 1.2 eV off. The work and the dipole are unchecked. About a fifth of the library was added after this comparison: most of its magnets, ordered alloys and semimetals, every crystal of over 24 atoms, and those with Pr, Nd or a noble gas.", "properties": {"valence offset": {"bar": "missed, with a mean error in a change of 0.92 eV, against a bar of 0.35 and 1.76 for predicting no change", "least_change_taken_as_resolved": "0.95 eV"}, "conduction offset": {"bar": "missed, with a mean error in a change of 0.70 eV, against a bar of 0.35 and 1.42 for predicting no change", "least_change_taken_as_resolved": "0.95 eV"}}}, "known_limit": "Our DFT code often warns that a k-mesh, which is shifted off Γ, lacks the crystal's symmetry. For 107 bulk crystals with that warning, the HSE06 gaps were within 0.1 eV of VASP's. Its effect on the slabs is untested.", "warnings": ["Nothing tests how far the two crystals would react in time, or whether this interface could be grown. Other faces, endings or oxygen contents can give very different values."], "caution": "Some of these results are doubtful; see the notes after them.", "substrate": {"formula": "RbI", "space_group": "Fm-3m", "lattice_lengths_A": [7.315, 7.315, 7.315], "face": "(100)", "cells_in_the_ending": 1, "outer_planes_before_relaxing": "RbI, RbI at 3.7 Å", "on_the_relaxed_bare_face": "each element's outermost atom lies at a depth of 0.0 Å for I and 0.0 Å for Rb", "hse06_gap_eV": 4.61, "r2scan_rvv10_gap_without_spin_orbit_coupling_eV": 4.42, "spin_orbit_coupling_included": true, "bare_ionisation_energy_eV": 5.89, "bare_electron_affinity_eV": 1.29}, "film": {"formula": "AgLaOS", "space_group": "P4/nmm", "lattice_lengths_A": [4.052, 4.052, 9.009], "face": "(001)", "cells_in_the_ending": 1, "outer_planes_before_relaxing": "Ag, S at 1.7 Å (the cut goes through a plane of Ag₂, and leaves it partly filled, with Ag)", "on_the_relaxed_bare_face": "each element's outermost atom lies at a depth of 0.0 Å for Ag, 0.4 Å for S, 2.9 Å for La and 4.1 Å for O", "note": "The lattice lengths are the unstrained crystal's, and the bare levels the strained film's.", "hse06_gap_eV": 2.39, "r2scan_rvv10_gap_without_spin_orbit_coupling_eV": 1.77, "spin_orbit_coupling_included": true, "bare_ionisation_energy_eV": 5.98, "bare_electron_affinity_eV": 3.58}, "fit": "8 cells of AgLaOS(001) on 5 of RbI(100), with [1-10] along [01-3], in 133.8 Å² and 178 atoms; the film is strained by +0.9% and +0.9% in the plane and −1.0% along its normal", "values": {"valence_offset_eV": 0.84, "conduction_offset_eV": -1.37, "work_of_separation_J_per_m2": 0.44, "shortest_distance_across_A": 2.82, "interface_dipole_eV": 0.93, "alignment": "straddling (type I), with the lower conduction edge in AgLaOS and the higher valence edge in AgLaOS"}, "standard_errors": {}, "definitions": {"valence_offset_eV": "The film's valence edge less the substrate's.", "conduction_offset_eV": "The film's conduction edge less the substrate's.", "work_of_separation_J_per_m2": "The energy to part the interface into two relaxed slabs, with the film still strained.", "shortest_distance_across_A": "The shortest distance between an atom of the substrate and one of the film.", "interface_dipole_eV": "How far joining raises the film's levels against the substrate's, from where a common vacuum level puts them."}, "search": ["the learned potential PET-MAD, with D3's dispersion, relaxed 32 placings, and has a work of separation of 0.50 J/m² for this one", "RbI ends, before relaxing and in one cell of its face, in RbI, RbI at 3.7 Å", "AgLaOS ends, before relaxing and in one cell of its face, in Ag, S at 1.7 Å (the cut goes through a plane of Ag₂, and leaves it partly filled, with Ag)"], "other_endings": [], "bonding": "shortest distance across 2.82 Å (Ag–I, the film's atom first); contacts within 1.17 times their covalent radii and 0.7 Å of both atoms' shortest: Ag–I 4.5 per nm² at 2.82–2.98 Å, Ag–Rb 3.0 per nm² at 3.30–3.40 Å, S–Rb 2.2 per nm² at 3.40–3.73 Å", "structure": {"cell_A": [[5.173, 10.345, 0.0], [-10.345, 5.173, 0.0], [0.0, 0.0, 48.0]], "symbols": "Rb I Rb I Rb I Rb I Rb I Rb I Rb I Rb I Rb I Rb I Rb I Rb I Rb I Rb I Rb I Rb I Rb I Rb I Rb I Rb I Rb I Rb I Rb I Rb I Rb I Ag S La O O La S Ag Ag S La O O La S Ag Ag S La O O La S Ag Ag S La O O La S Ag Ag S La O O La S Ag Ag S La O O La S Ag Ag S La O O La S Ag Ag S La O O La S Ag Ag S La O O La S Ag Ag S La O O La S Ag Ag S La O O La S Ag Ag S La O O La S Ag Ag S La O O La S Ag Ag S La O O La S Ag Ag S La O O La S Ag Ag S La O O La S Ag", "substrate_atoms": 50, "positions_from_the_learned_potential_A": [[-5.17, 5.18, 6.85], [-2.59, 7.76, 6.82], [-2.58, 7.77, 10.49], [-0.0, 5.17, 10.5], [-5.17, 5.17, 14.15], [-2.59, 7.76, 14.15], [-2.59, 7.81, 17.78], [-5.19, 5.22, 17.96], [-4.99, 4.96, 21.72], [-2.92, 7.92, 21.4], [-5.17, 10.35, 6.85], [-2.59, 12.94, 6.82], [-2.58, 12.94, 10.49], [-0.0, 10.35, 10.5], [-5.17, 10.35, 14.15], [-2.59, 12.93, 14.15], [-2.54, 12.92, 17.72], [-5.24, 10.39, 17.78], [-5.31, 10.5, 21.32], [-2.48, 12.86, 21.29], [0.0, 0.0, 6.85], [-7.76, 7.76, 6.82], [-7.75, 7.77, 10.49], [-5.18, 5.17, 10.5], [0.0, 0.0, 14.15], [-7.76, 7.76, 14.15], [-7.79, 7.78, 17.73], [-5.16, 15.5, 17.81], [-5.03, 15.43, 21.39], [-7.86, 7.87, 21.44], [0.0, 5.18, 6.85], [2.59, 7.76, 6.82], [2.6, 7.77, 10.49], [-5.18, 10.35, 10.5], [0.0, 5.17, 14.15], [2.59, 7.76, 14.15], [2.49, 7.8, 17.75], [-0.05, 5.17, 17.99], [-0.37, 5.52, 21.8], [2.47, 7.84, 21.36], [0.0, 10.35, 6.85], [-2.59, 2.59, 6.82], [-2.58, 2.6, 10.49], [5.17, 10.35, 10.5], [0.0, 10.35, 14.15], [-2.59, 2.59, 14.15], [-2.63, 2.57, 17.81], [-0.03, 10.36, 17.83], [-0.02, 10.36, 22.73], [-2.42, 2.46, 21.46], [-4.85, 4.52, 41.18], [-2.92, 5.19, 40.01], [-4.22, 2.6, 38.36], [-4.86, 4.54, 37.19], [-2.27, 3.25, 37.17], [-2.92, 5.19, 35.95], [-4.21, 2.6, 34.43], [-4.86, 4.54, 32.7], [-2.27, 3.25, 32.71], [-2.92, 5.19, 30.98], [-4.21, 2.6, 29.46], [-4.84, 4.56, 28.25], [-2.3, 3.26, 28.24], [-2.94, 5.18, 27.0], [-4.8, 2.62, 25.18], [-2.58, 2.98, 24.27], [-2.27, 9.69, 41.18], [-0.34, 10.36, 40.01], [-1.63, 7.77, 38.36], [-2.27, 9.71, 37.19], [0.31, 8.42, 37.17], [-0.34, 10.36, 35.95], [-1.63, 7.78, 34.43], [-2.28, 9.72, 32.7], [0.31, 8.42, 32.71], [-0.34, 10.36, 30.98], [-1.63, 7.78, 29.46], [-2.25, 9.69, 28.24], [0.33, 8.43, 28.25], [-0.32, 10.36, 26.97], [-0.73, 7.86, 25.03], [1.7, 7.34, 24.07], [1.61, 10.98, 41.18], [-1.63, 1.31, 40.01], [2.25, 9.07, 38.36], [1.6, 11.01, 37.19], [4.19, 9.71, 37.17], [-1.63, 1.31, 35.95], [2.25, 9.07, 34.43], [1.6, 11.01, 32.7], [4.19, 9.72, 32.71], [-1.63, 1.31, 30.98], [2.25, 9.07, 29.46], [1.59, 11.02, 28.25], [4.21, 9.72, 28.27], [-1.66, 1.33, 27.09], [2.46, 9.4, 25.39], [4.62, 9.88, 24.64], [0.32, 1.93, 41.18], [-8.1, 7.78, 40.01], [-9.39, 5.19, 38.36], [0.31, 1.96, 37.19], [-7.45, 5.83, 37.17], [-8.1, 7.78, 35.95], [-9.39, 5.19, 34.43], [0.31, 1.96, 32.7], [-7.44, 5.84, 32.71], [-8.1, 7.77, 30.98], [-9.39, 5.19, 29.46], [0.33, 1.94, 28.23], [-7.44, 5.86, 28.21], [-8.1, 7.78, 27.04], [-8.61, 5.06, 24.88], [-7.02, 6.69, 23.87], [-0.97, 5.81, 41.18], [0.96, 6.48, 40.01], [-0.34, 3.89, 38.36], [-0.98, 5.83, 37.19], [1.61, 4.54, 37.17], [0.96, 6.48, 35.95], [-0.33, 3.9, 34.43], [-0.98, 5.84, 32.7], [1.61, 4.54, 32.71], [0.96, 6.48, 30.98], [-0.34, 3.9, 29.46], [-1.0, 5.83, 28.23], [1.6, 4.51, 28.24], [0.92, 6.48, 27.04], [-0.53, 3.69, 25.39], [1.38, 3.58, 23.88], [2.91, 7.1, 41.18], [-5.51, 12.95, 40.01], [-6.8, 10.36, 38.36], [2.9, 7.13, 37.19], [-4.86, 11.01, 37.17], [-5.51, 12.95, 35.95], [-6.8, 10.36, 34.43], [2.9, 7.13, 32.7], [-4.86, 11.01, 32.71], [-5.51, 12.95, 30.98], [-6.8, 10.36, 29.46], [2.91, 7.12, 28.24], [-4.88, 11.01, 28.27], [-5.51, 12.95, 27.11], [-7.4, 10.41, 25.01], [-5.14, 10.88, 24.65], [-3.56, 13.57, 41.18], [-6.8, 3.9, 40.01], [-2.92, 11.65, 38.36], [-3.57, 13.59, 37.19], [-0.98, 12.3, 37.17], [-6.8, 3.9, 35.95], [-2.92, 11.66, 34.43], [-3.57, 13.59, 32.7], [-0.98, 12.3, 32.71], [-6.8, 3.89, 30.98], [-2.92, 11.66, 29.46], [-3.58, 13.6, 28.24], [-0.99, 12.29, 28.26], [-6.77, 3.87, 27.05], [-3.01, 11.44, 25.42], [-1.93, 13.34, 24.02], [-6.15, 8.4, 41.18], [-4.22, 9.07, 40.01], [-5.51, 6.48, 38.36], [-6.15, 8.42, 37.19], [-3.57, 7.13, 37.17], [-4.22, 9.07, 35.95], [-5.51, 6.48, 34.43], [-6.15, 8.42, 32.7], [-3.56, 7.13, 32.71], [-4.22, 9.07, 30.98], [-5.51, 6.48, 29.46], [-6.16, 8.43, 28.22], [-3.54, 7.12, 28.24], [-4.18, 9.05, 27.09], [-5.07, 6.71, 25.31], [-2.98, 7.41, 24.31]], "relaxed_positions_A": [[-5.17, 5.18, 6.85], [-2.59, 7.76, 6.82], [-2.58, 7.77, 10.49], [-0.0, 5.17, 10.5], [-5.17, 5.17, 14.15], [-2.59, 7.76, 14.15], [-2.59, 7.81, 17.81], [-5.19, 5.22, 17.94], [-4.98, 4.97, 21.78], [-2.93, 7.94, 21.4], [-5.17, 10.35, 6.85], [-2.59, 12.94, 6.82], [-2.58, 12.94, 10.49], [-0.0, 10.35, 10.5], [-5.17, 10.35, 14.15], [-2.59, 12.93, 14.15], [-2.54, 12.92, 17.73], [-5.23, 10.39, 17.76], [-5.33, 10.52, 21.34], [-2.48, 12.86, 21.27], [0.0, 0.0, 6.85], [-7.76, 7.76, 6.82], [-7.75, 7.77, 10.49], [-5.18, 5.17, 10.5], [0.0, 0.0, 14.15], [-7.76, 7.76, 14.15], [-7.79, 7.78, 17.75], [-5.16, 15.51, 17.79], [-5.01, 15.44, 21.39], [-7.87, 7.89, 21.41], [0.0, 5.18, 6.85], [2.59, 7.76, 6.82], [2.6, 7.77, 10.49], [-5.18, 10.35, 10.5], [0.0, 5.17, 14.15], [2.59, 7.76, 14.15], [2.49, 7.8, 17.76], [-0.05, 5.17, 17.95], [-0.37, 5.54, 21.79], [2.46, 7.87, 21.33], [0.0, 10.35, 6.85], [-2.59, 2.59, 6.82], [-2.58, 2.6, 10.49], [5.17, 10.35, 10.5], [0.0, 10.35, 14.15], [-2.59, 2.59, 14.15], [-2.63, 2.57, 17.82], [-0.02, 10.36, 17.79], [-0.0, 10.38, 22.78], [-2.4, 2.47, 21.44], [-4.86, 4.51, 41.2], [-2.93, 5.18, 40.03], [-4.22, 2.59, 38.38], [-4.86, 4.53, 37.21], [-2.28, 3.24, 37.19], [-2.93, 5.18, 35.97], [-4.22, 2.59, 34.45], [-4.87, 4.53, 32.72], [-2.28, 3.24, 32.73], [-2.93, 5.17, 31.01], [-4.22, 2.59, 29.48], [-4.85, 4.55, 28.26], [-2.31, 3.25, 28.27], [-2.94, 5.17, 27.01], [-4.82, 2.61, 25.17], [-2.6, 2.98, 24.26], [-2.27, 9.68, 41.2], [-0.34, 10.35, 40.03], [-1.63, 7.76, 38.38], [-2.28, 9.7, 37.21], [0.31, 8.41, 37.19], [-0.34, 10.35, 35.97], [-1.63, 7.76, 34.45], [-2.28, 9.7, 32.72], [0.31, 8.41, 32.73], [-0.34, 10.35, 31.01], [-1.63, 7.76, 29.48], [-2.25, 9.68, 28.26], [0.32, 8.42, 28.26], [-0.33, 10.35, 26.98], [-0.66, 7.87, 24.98], [1.78, 7.31, 24.04], [1.61, 10.97, 41.2], [-1.63, 1.3, 40.03], [2.25, 9.06, 38.38], [1.6, 11.0, 37.21], [4.19, 9.7, 37.19], [-1.63, 1.3, 35.97], [2.25, 9.06, 34.45], [1.6, 11.0, 32.72], [4.19, 9.7, 32.73], [-1.63, 1.3, 31.01], [2.25, 9.06, 29.48], [1.58, 11.01, 28.26], [4.21, 9.71, 28.28], [-1.67, 1.32, 27.09], [2.51, 9.4, 25.35], [4.68, 9.9, 24.62], [0.32, 1.92, 41.2], [-8.1, 7.77, 40.03], [-9.39, 5.18, 38.38], [0.31, 1.94, 37.21], [-7.45, 5.82, 37.19], [-8.1, 7.76, 35.97], [-9.39, 5.18, 34.45], [0.31, 1.94, 32.72], [-7.45, 5.83, 32.73], [-8.1, 7.76, 31.01], [-9.39, 5.18, 29.48], [0.32, 1.93, 28.25], [-7.44, 5.85, 28.23], [-8.11, 7.77, 27.04], [-8.55, 5.1, 24.86], [-6.99, 6.76, 23.85], [-0.98, 5.8, 41.2], [0.95, 6.47, 40.03], [-0.34, 3.88, 38.38], [-0.99, 5.82, 37.21], [1.6, 4.53, 37.19], [0.95, 6.47, 35.97], [-0.34, 3.88, 34.45], [-0.99, 5.82, 32.72], [1.6, 4.53, 32.73], [0.95, 6.47, 31.01], [-0.34, 3.88, 29.48], [-1.01, 5.82, 28.24], [1.59, 4.5, 28.26], [0.92, 6.46, 27.05], [-0.54, 3.69, 25.39], [1.34, 3.57, 23.86], [2.9, 7.09, 41.2], [-5.51, 12.94, 40.03], [-6.81, 10.35, 38.38], [2.89, 7.12, 37.21], [-4.86, 11.0, 37.19], [-5.51, 12.94, 35.97], [-6.8, 10.35, 34.45], [2.89, 7.12, 32.72], [-4.86, 11.0, 32.73], [-5.51, 12.93, 31.01], [-6.8, 10.35, 29.48], [2.9, 7.11, 28.26], [-4.89, 10.99, 28.28], [-5.52, 12.94, 27.1], [-7.41, 10.38, 25.01], [-5.16, 10.88, 24.62], [-3.56, 13.56, 41.2], [-6.81, 3.89, 40.03], [-2.93, 11.64, 38.38], [-3.57, 13.58, 37.21], [-0.98, 12.29, 37.19], [-6.81, 3.88, 35.97], [-2.93, 11.64, 34.45], [-3.57, 13.58, 32.72], [-0.98, 12.29, 32.73], [-6.81, 3.88, 31.01], [-2.93, 11.64, 29.48], [-3.59, 13.59, 28.26], [-1.0, 12.27, 28.28], [-6.77, 3.87, 27.06], [-3.02, 11.41, 25.4], [-1.97, 13.34, 24.0], [-6.15, 8.39, 41.2], [-4.22, 9.06, 40.03], [-5.51, 6.47, 38.38], [-6.16, 8.41, 37.21], [-3.57, 7.12, 37.19], [-4.22, 9.06, 35.97], [-5.51, 6.47, 34.45], [-6.16, 8.41, 32.72], [-3.57, 7.12, 32.73], [-4.22, 9.05, 31.01], [-5.51, 6.47, 29.48], [-6.17, 8.42, 28.24], [-3.55, 7.11, 28.26], [-4.19, 9.05, 27.09], [-5.03, 6.72, 25.28], [-2.92, 7.42, 24.34]], "largest_force_eV_per_A": 0.038}, "notes_on_the_results": {"warnings": ["AgLaOS's bare levels, and so the dipole, are those of its partly filled plane, and may be far from a real surface's. So may the line-up, where the crystals hardly bond.", "The joined cell has rearranged, moving an atom of Rb in RbI by 1.3 Å and an atom of Ag in AgLaOS by 1.9 Å, and another search could end elsewhere.", "Alone, the slab of AgLaOS has rearranged, moving an atom of Ag by 2.8 Å. Its bare levels are that slab's, and the work is measured against it."]}, "run_times": ["structure search with the learned potential PET-MAD and D3 (178 atoms): 316 s on 16 vCPUs (AMD EPYC).", "r²SCAN+rVV10 potentials and edges of a bulk crystal in our DFT code, 2 runs (2 to 8 atoms): 3 to 13 s each on 16 vCPUs (AMD EPYC, Intel Xeon).", "HSE06 band edges of a bulk crystal in our DFT code, 2 runs (2 to 8 atoms): 5 to 17 s each on 16 vCPUs (AMD EPYC, Intel Xeon).", "r²SCAN+rVV10 relaxation of a slab in our DFT code, 3 runs (50 to 178 atoms): 30 to 487 s each on 16 vCPUs (AMD EPYC).", "r²SCAN+rVV10 single point of a slab in our DFT code, 3 runs (50 to 178 atoms): 28 to 265 s each on 16 vCPUs (AMD EPYC, Intel Xeon)."]}